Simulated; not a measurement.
{"material": "amorphous Sb₁₈Si₁₀Se₇₂", "family": "chalcogenide glasses", "design": {"Ge": 0, "As": 0, "Sb": 18, "Si": 10, "Ga": 0, "chalcogens": {"Se": 100}}, "nominal_atomic_percent": {"Sb": 18, "Si": 10, "Se": 72.0}, "method": "One small cell of this glass. Two learned potentials were used, both NEPs fitted to r²SCAN-D3. The second is the first, fitted further with 1,739 structures of Sb with S, Se or Te. The second quenched this cell from the melt, at the density of its own larger glasses. The first's quench, which is also among the runs, only gave the glass's own record its density. r²SCAN-D3 in the DFT code relaxed the atoms without spin, with the volume held, and HSE06 was run on the result. A gap lies between a cell's highest filled and lowest empty levels at Γ. The gap without tail states leaves about four orbitals per hundred atoms out of each band. The formation energy is from the elements' crystals, with no correction. The quench is many orders of magnitude faster than any real melt's, and the glass has no hydrogen or pores, so a deposited film may be denser or lighter. This composition may crystallise or unmix when it is really melted. The potentials' structures are approximate, which can leave the gaps a little too narrow, and the second's haven't been compared with measurements. No glass with Sb and without Ge was compared with measurements.", "check_against_measurements": "None of these values has been checked against measurements.", "atoms_in_the_cell": {"Sb": 14, "Se": 56, "Si": 8}, "shows_crystalline_order": false, "formation_energy_ev_per_atom": -0.193, "r2scan_gap_ev": null, "r2scan_gap_without_tail_states_ev": 1.679, "hse06_gap_ev": null, "hse06_gap_without_tail_states_ev": 2.205, "relaxation": {"converged": true, "largest_force_left_ev_per_angstrom": 0.025}, "structure_from_the_learned_potential": {"cubic_cell_side_angstrom": 13.432, "positions_angstrom": {"Sb": [[7.44, 5.498, 2.163], [11.299, 7.902, 12.707], [10.807, 12.692, 12.802], [1.538, 9.014, 3.672], [8.443, 9.412, 2.038], [13.135, 0.299, 8.256], [8.208, 3.431, 9.566], [2.195, 5.243, 8.786], [2.966, 11.792, 9.155], [4.156, 5.306, 3.855], [7.026, 9.242, 7.869], [10.1, 11.267, 9.012], [7.869, 2.176, 6.065], [7.231, 13.338, 1.014]], "Se": [[5.991, 9.487, 10.284], [6.253, 3.017, 7.903], [12.981, 10.425, 4.592], [5.838, 11.514, 2.32], [2.492, 2.696, 9.437], [9.204, 8.747, 11.277], [9.066, 13.228, 2.911], [3.378, 9.352, 0.511], [10.281, 11.25, 2.521], [7.894, 13.025, 6.578], [3.298, 2.498, 13.083], [4.587, 12.134, 7.16], [0.994, 10.51, 7.979], [10.704, 1.528, 11.448], [5.012, 7.886, 2.926], [2.463, 12.862, 1.655], [10.821, 3.835, 1.508], [13.151, 10.042, 0.665], [10.224, 7.529, 1.619], [13.26, 3.534, 12.005], [8.185, 9.171, 4.648], [11.099, 5.79, 9.733], [8.683, 3.16, 2.235], [1.826, 5.369, 2.597], [1.756, 7.322, 5.709], [1.046, 0.115, 11.712], [11.45, 5.624, 6.496], [7.258, 5.654, 4.804], [3.032, 10.815, 4.805], [8.071, 6.893, 8.196], [11.128, 12.664, 7.059], [1.124, 6.705, 10.694], [11.115, 9.021, 8.07], [5.101, 8.115, 6.574], [8.325, 11.83, 12.627], [4.113, 2.695, 4.884], [1.084, 0.267, 6.017], [12.018, 6.172, 4.27], [3.711, 9.397, 9.855], [1.096, 3.638, 5.699], [6.13, 1.817, 4.122], [6.917, 3.357, 11.819], [8.9, 0.928, 10.029], [5.165, 4.391, 1.689], [1.48, 10.018, 12.632], [1.088, 5.454, 12.609], [4.575, 6.097, 11.685], [11.231, 2.179, 4.832], [12.346, 2.704, 2.845], [4.695, 12.527, 12.322], [6.465, 12.921, 8.415], [6.808, 5.68, 12.137], [4.672, 5.801, 9.368], [12.095, 2.72, 8.371], [11.966, 11.405, 10.819], [10.484, 5.478, 11.985]], "Si": [[2.884, 0.277, 13.05], [12.338, 3.547, 6.292], [0.768, 5.599, 4.583], [6.384, 7.785, 4.71], [1.664, 2.323, 11.507], [9.845, 7.679, 9.373], [1.132, 11.423, 5.903], [4.108, 11.496, 0.863]]}}, "structure_relaxed_by_dft": {"cubic_cell_side_angstrom": 13.432, "positions_angstrom": {"Sb": [[7.582, 5.573, 2.096], [11.267, 8.215, 13.007], [10.773, 12.941, 12.963], [0.868, 9.05, 3.297], [8.307, 9.626, 2.1], [12.946, 13.43, 8.228], [8.48, 3.603, 9.305], [2.974, 4.944, 8.176], [3.163, 11.544, 8.851], [4.111, 5.34, 3.885], [7.024, 9.144, 8.102], [9.9, 11.165, 9.277], [7.821, 2.819, 5.731], [7.144, 0.145, 0.866]], "Se": [[5.87, 9.516, 10.425], [6.349, 3.144, 7.783], [12.563, 10.101, 4.922], [5.922, 11.746, 2.33], [2.618, 2.495, 9.1], [9.036, 8.747, 11.631], [8.992, 0.148, 2.744], [3.344, 9.518, 0.773], [10.049, 11.474, 2.672], [7.462, 0.006, 5.816], [3.625, 2.665, 12.769], [5.043, 11.234, 6.985], [1.087, 10.302, 7.9], [10.305, 1.715, 11.704], [5.099, 7.671, 3.083], [2.598, 13.218, 1.682], [11.11, 3.539, 1.539], [13.29, 10.631, 1.266], [10.43, 8.049, 2.02], [0.19, 3.84, 11.891], [7.962, 9.422, 4.72], [11.15, 5.837, 10.416], [8.766, 3.205, 1.85], [1.927, 5.17, 2.494], [1.968, 7.118, 5.592], [1.137, 0.392, 11.652], [11.507, 5.505, 6.479], [7.769, 5.735, 4.807], [2.598, 10.714, 4.33], [8.106, 6.723, 8.597], [10.826, 12.413, 7.175], [0.948, 6.235, 9.151], [11.013, 8.969, 8.436], [5.193, 7.876, 6.75], [8.356, 11.939, 12.717], [4.022, 1.837, 5.43], [0.881, 0.029, 5.992], [12.055, 5.87, 4.208], [3.615, 9.239, 9.902], [1.08, 3.508, 5.674], [5.867, 1.715, 4.221], [7.269, 3.589, 11.6], [8.668, 1.071, 10.091], [5.466, 4.092, 1.943], [1.391, 10.036, 12.988], [1.23, 5.92, 11.454], [4.558, 5.946, 12.034], [11.17, 1.974, 4.976], [12.175, 1.915, 2.873], [4.632, 12.503, 12.316], [5.934, 13.416, 7.546], [6.923, 5.811, 12.259], [4.782, 5.998, 9.68], [12.09, 2.518, 8.417], [11.785, 11.516, 11.04], [10.614, 5.715, 12.706]], "Si": [[2.972, 0.52, 13.002], [12.352, 3.383, 6.365], [0.881, 5.51, 4.528], [6.502, 7.694, 4.878], [1.92, 2.524, 11.242], [9.796, 7.601, 9.795], [0.929, 11.199, 5.789], [4.103, 11.667, 0.954]]}}, "notes_on_the_results": {"why_null": "Values of r2scan_gap_ev and hse06_gap_ev that aren't known to be sound are left out."}, "run_times": ["the first learned potential's quench at 0.5 K/ps in LAMMPS, 4 melts to a run, 4 runs (400 atoms): 5,841 to 5,943 s each on 4 vCPUs (AMD EPYC).", "the second learned potential's quench at 0.5 K/ps in LAMMPS, 16 melts to a run: 5,404 s on 16 vCPUs (AMD EPYC).", "the second learned potential's quench of small cells in LAMMPS, 6 cells to a run: 95 s on 8 vCPUs (Intel Xeon).", "r²SCAN-D3 relaxation of the atoms in the DFT code, 6 cells to a run: 582 s on 16 vCPUs (Intel Xeon).", "HSE06 single point, 6 cells to a run: 268 s on 16 vCPUs (Intel Xeon).", "r²SCAN-D3 single point, 6 cells to a run: 45 s on 16 vCPUs (AMD EPYC)."]}